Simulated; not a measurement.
{"formula": "Sr6N2Te3", "space_group": "R-3c", "property": "effective masses", "method": {"name": "r²SCAN+rVV10 without spin–orbit coupling or phonons, as the bare bands' conductivity masses, averaged over each edge's carriers at 300 K", "program": "The DFT code and BoltzTraP2 26.3.1", "known_error": "In our tests against HSE06 with spin–orbit coupling, r²SCAN's mean masses were 8% off for the electrons of 12 semiconductors and 13% off for the holes of nine, which were mostly too light."}, "notes": ["A carrier's mass is the harmonic mean over directions.", "The distance to the next band is the least at one k-point, among the states within 0.1 eV of the edge.", "A density-of-states mass gives the effective density of states at 300 K, and can lie under the conductivity mass where a band isn't parabolic.", "Spin–orbit coupling on its heavy atoms can change the masses markedly.", "The remaining notes are on the crystal's structure and ground state.", "The gap in r²SCAN+rVV10 is typically 20 to 30% too narrow, by our tests."], "structure": {"cell": {"a": 12.637, "c": 13.842}, "sites": [["Sr", "36f", 0.0253, 0.1638, 0.3807], ["N", "6a", 0, 0, 0.25], ["N", "6b", 0, 0, 0], ["Te", "18e", 0.3799, 0, 0.25]], "relaxed_in": "r²SCAN+rVV10", "starting_structure": "a guess, made by putting other elements into another crystal's structure, and relaxing or resizing it with learned potentials"}, "values": {"electron_mass_mₑ": 0.54, "electron_masses_by_direction_mₑ": {"in the ab plane": 0.57, "along c": 0.48}, "electron_density_of_states_mass_mₑ": 0.47, "effective_density_of_conduction_states_at_300_K_per_cm3": 8.1e+18, "conduction_bottom_at": "Γ", "distance_to_the_next_conduction_band_eV": 0.09, "hole_mass_mₑ": 0.83, "hole_masses_by_direction_mₑ": {"in the ab plane": 1.7, "along c": 0.41}, "hole_density_of_states_mass_mₑ": 0.9, "effective_density_of_valence_states_at_300_K_per_cm3": 2.1e+19, "valence_top_at": "Γ", "distance_to_the_next_valence_band_eV": 0.3}, "ground_state": {"method": "r²SCAN+rVV10", "program": "dft", "energy_above_hull_meV_per_atom": 0, "magnetic_order": "none"}, "run_times": {"this_property": ["r²SCAN+rVV10 single point with band energies, 6 runs (22 atoms, 3×3×3 k-mesh): from 12 s (bands at 16 k-points) to 63 s (bands at 320 k-points) on 16 vCPUs (AMD EPYC), summing to 4.0 min.", "BoltzTraP2, band interpolation and Boltzmann transport (22 atoms, 8 bands, 482 irreducible k-points): 10 s on 4 vCPUs (AMD EPYC).", "Together these used 64 vCPU-minutes."]}}